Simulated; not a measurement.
{"formula": "BaAl2(P2O7)2", "space_group": "P-1", "property": "Bader charges", "method": {"name": "r²SCAN, with Bader's analysis of the density", "program": "our DFT code", "known_error": "In our tests on over 100 crystals, our DFT code's and VASP's mean charges of an element differed by 0.01 e in the median, and by about 0.3 e at most, in perchlorates, where our DFT code's match a calculation with all the electrons."}, "notes": ["A Bader charge is not an oxidation state: in a salt it's usually smaller, and in an alloy it also counts how the atoms share the space.", "Our own script averages the atoms' charges, and gives any maximum of the density on a bond between two like atoms of a non-metal or metalloid to those atoms.", "The remaining notes are on the crystal's structure and ground state.", "The gap in r²SCAN is typically 20 to 30% too narrow, by our tests."], "structure": {"cell": {"a": 6.041, "b": 6.088, "c": 7.778, "alpha": 96.59, "beta": 102.3, "gamma": 104.67}, "sites": [["Ba", "1a", 0, 0, 0], ["Al", "2i", 0.3775, 0.6907, 0.2293], ["P", "2i", 0.1808, 0.4648, 0.8073], ["P", "2i", 0.4881, 0.2444, 0.3372], ["O", "2i", 0.0747, 0.6762, 0.2627], ["O", "2i", 0.2259, 0.6382, 0.9772], ["O", "2i", 0.2464, 0.6144, 0.6593], ["O", "2i", 0.3238, 0.3692, 0.2371], ["O", "2i", 0.3328, 0.3001, 0.8288], ["O", "2i", 0.4293, 0.0077, 0.2225], ["O", "2i", 0.4789, 0.2409, 0.5271]], "relaxed_in": "r²SCAN", "starting_structure": "a guess, made by putting other elements into another crystal's structure, and relaxing or resizing it with learned potentials"}, "values": {"mean_charges_e": {"Ba": 1.71, "Al": 2.63, "P": 3.9, "O": -1.61}, "mean_basin_volumes_Å3": {"Ba": 24.8, "Al": 3.2, "P": 2.7, "O": 15.1}}, "ground_state": {"method": "r²SCAN", "program": "our DFT code", "energy_above_hull_meV_per_atom": 0, "magnetic_order": "none"}, "notes_on_the_results": {"notes": ["The basins leave out 5% of the cell, where the density is under 0.001 electrons per bohr³."]}, "run_times": {"this_property": ["Our DFT code, r²SCAN single point with Bader charges (21 atoms, 144 k-points): 18 s on 16 vCPUs (AMD EPYC)."]}}